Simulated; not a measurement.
{"formula": "Fr2SbCl5", "space_group": "I4mm", "property": "effective masses", "method": {"name": "r²SCAN+rVV10 without spin–orbit coupling or phonons, as the bare bands' conductivity masses, averaged over each edge's carriers at 300 K", "program": "The DFT code and BoltzTraP2 26.3.1", "known_error": "In our tests against HSE06 with spin–orbit coupling, r²SCAN's mean masses were 8% off for the electrons of 12 semiconductors and 13% off for the holes of nine, which were mostly too light."}, "notes": ["A carrier's mass is the harmonic mean over directions.", "The distance to the next band is the least at one k-point, among the states within 0.1 eV of the edge.", "Spin–orbit coupling on its heavy atoms can change the masses markedly.", "Values are capped at 50 mₑ. A heavier mass is only rough, and the interpolation's noise can make it far too light.", "Coordinates of k are in the reciprocal axes of the conventional cell.", "The remaining notes are on the crystal's structure and ground state.", "Nearly all the compounds of Fr from which the hull is built are copies of like elements' compounds, so a missing competing phase is likelier than usual.", "The gap of a halide in r²SCAN+rVV10 is typically 25 to 35% too narrow, by our tests."], "values": {"electron_mass_mₑ": 1.2, "electron_masses_by_direction_mₑ": {"in the ab plane": 1.2, "along c": 1.4}, "electron_density_of_states_mass_mₑ": 1.2, "effective_density_of_conduction_states_at_300_K_per_cm3": 3.1e+19, "conduction_bottom_at": "Γ", "distance_to_the_next_conduction_band_eV": 0.93, "hole_mass_mₑ": 2.8, "hole_masses_by_direction_mₑ": {"in the ab plane": 1.9, "along c": "over 50"}, "hole_density_of_states_mass_mₑ": 6.2, "effective_density_of_valence_states_at_300_K_per_cm3": 3.9e+20, "valence_top_at": "zone-boundary point k = (0.5, 0.5, 0.5)", "distance_to_the_next_valence_band_eV": 0.98}, "structure": {"cell": {"a": 7.753, "c": 9.483}, "sites": [["Fr", "4b", 0, 0.5, 0], ["Sb", "2a", 0, 0, 0.2369], ["Cl", "2a", 0, 0, 0.4884], ["Cl", "8c", 0.2391, 0.2391, 0.2517]], "relaxed_in": "r²SCAN+rVV10", "starting_structure": "a guess, made by putting other elements into another crystal's structure, with its cell estimated from like compounds, by learned potentials and a fit to DFT's volumes"}, "ground_state": {"method": "r²SCAN+rVV10", "program": "dft", "energy_above_hull_meV_per_atom": 21, "magnetic_order": "none"}, "notes_on_the_results": {"notes": ["Holes, whose edge lies at the zone-boundary point k = (0.5, 0.5, 0.5): 1.90 mₑ in the ab plane and 190 along c, with a harmonic mean of 2.84. Their density-of-states mass, with all bands and valleys, is 6.20 mₑ. At the edge's own wavevector, the next band lies 1.23 eV lower. Among the states within 0.1 eV of the edge, that vertical distance falls to about 0.98 eV."]}, "run_times": {"this_property": ["r²SCAN+rVV10 single point with band energies (8 atoms, 45 k-points, bands at 27 k-points): 51 s on 4 vCPUs (Intel Xeon).", "r²SCAN+rVV10 single point with band energies, 4 runs (8 atoms, 45 k-points): from 27 s (bands at 128 k-points) to 71 s (bands at 320 k-points) on 16 vCPUs (Intel Xeon), summing to 3.3 min.", "BoltzTraP2, band interpolation and Boltzmann transport (8 atoms, 2 bands, 273 irreducible k-points): 3 s on 4 vCPUs (AMD EPYC).", "Together these used 56 vCPU-minutes."]}}